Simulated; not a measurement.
{"material": "Pnma NiGe(101) on Pnma BaCl₂(001)", "family": "metals on semiconductors and insulators", "design": {"substrate": "BaCl2", "film": "NiGe", "fit": 1}, "method": "One abrupt interface between two stoichiometric slabs in vacuum, at 0 K, with the film strained to the substrate. Indices are on the axes of each space group's standard setting. Each crystal was relaxed beforehand in r²SCAN+rVV10 in VASP. The learned potential PET-MAD ranked its faces and endings, and with D3 chose the arrangement, and but for magnetic metals and some other magnets set the film's thinning and inner displacements and each slab's far face, which DFT holds as they are. r²SCAN+rVV10 in our DFT code (PAW, 480 eV, dipole correction) relaxed up to 6 Å on each side of the interface, and the same atoms of each slab alone, for up to three pairs of endings. The values are those of the pair with the highest work of separation less the cost of its two cuts, which is the potential's less what the bare slabs gain in DFT. Band edges are those of the unstrained bulk crystals in HSE06, plus any spin–orbit shift from r²SCAN in VASP, lined up by the atoms' potentials in each slab's middle, and followed to the interface along any field there.", "check_against_measurements": {"summary": "The barriers were compared with published measurements on 249 pairs, whatever face was measured and with a pair's two barriers related by its measured gap, and were 0.45 eV off for electrons and 0.53 for holes (root mean square), with the largest misses on wide gaps. Their differences between two substrates under one metal beat predicting none, though for electrons only narrowly without the gaps of over 5 eV, but those between two metals on one substrate didn't: they were 0.44 eV off against 0.38, though 70% of those measured at 0.2 eV or more had the right sign. The works were compared with those of 62 pairs, mostly from liquid drops on ceramics or glass and then raised by 28% (the median by which the solid metals' calculated surface energies exceed their liquids' measured surface tensions), and were 0.76 J/m² too high on average, most of all on nitrides, SiC and diamond, and their differences were worse than predicting none (1.04 against 0.54 J/m²). The dipole is unchecked. Where two metals' barriers were calculated to differ by 0.65 eV or more, the measured difference was typically a third of that, so a ranking of metals is the calculation's, and may not hold in real contacts. The 25 electron barriers that were calculated at 0.6 eV or less, with 1.5 eV or more for holes, were 0.5 eV too low on average. About a fifth of the library was added after this comparison: most of its magnets, ordered alloys and semimetals, every crystal of over 24 atoms, and those with Pr, Nd or a noble gas. Eleven electron barriers with those metals, seven of them Cr's, were then 0.77 eV off, or 0.43 without Cr on BN, which was 2.2 eV too low. Three more were stopped unfinished.", "properties": {"electron barrier": {"bar": "missed, with an error in a change of substrate of 0.63 eV, against a bar of 0.40 and 1.31 for predicting no change", "least_change_taken_as_resolved": "0.65 eV"}, "hole barrier": {"bar": "missed, with an error in a change of substrate of 0.80 eV, against a bar of 0.40 and 1.71 for predicting no change", "least_change_taken_as_resolved": "0.8 eV"}}, "failed": {"a barrier's change between two metals on one substrate": "an error of 0.44 eV, against a bar of 0.40 and 0.38 for predicting no change", "work of separation": "an error in a change of 1.04 J/m², against a bar of 0.45 and 0.54 for predicting no change"}}, "known_limit": "Against measurements of liquid metals on crystals with a gap, this method's works of separation did worse than predicting no change. They are those of ideal, clean faces, and can be many times the measured ones, above all on diamond, SiC and nitrides.", "warnings": ["Nothing tests how far the two crystals would react in time, or whether this interface could be grown. Other faces, endings or oxygen contents can give very different values."], "substrate": {"formula": "BaCl2", "space_group": "Pnma", "lattice_lengths_A": [7.823, 4.708, 9.422], "face": "(001)", "cells_in_the_ending": 1, "outer_planes_before_relaxing": "Cl, Ba at 0.5 Å, Cl at 1.0 Å, Cl at 2.3 Å", "on_the_relaxed_bare_face": "each element's outermost atom lies at a depth of 0.0 Å for Cl and 0.7 Å for Ba", "hse06_gap_eV": 6.25, "r2scan_rvv10_gap_without_spin_orbit_coupling_eV": 5.46, "spin_orbit_coupling_included": true, "bare_ionisation_energy_eV": 7.23, "bare_electron_affinity_eV": 0.98}, "film": {"formula": "NiGe", "space_group": "Pnma", "lattice_lengths_A": [5.315, 3.426, 5.777], "face": "(101)", "cells_in_the_ending": 1, "outer_planes_before_relaxing": "Ni₂Ge, Ge at 0.8 Å, Ge at 1.6 Å, Ni₂Ge at 2.4 Å", "on_the_relaxed_bare_face": "each element's outermost atom lies at a depth of 0.0 Å for Ge and 0.1 Å for Ni", "note": "The lattice lengths are the unstrained crystal's, and the bare levels the strained film's.", "bare_work_function_eV": 4.68}, "fit": "4 cells of NiGe(101) on 3 of BaCl₂(001), with [10-1] along [100], in 110.5 Å² and 168 atoms; the film is strained by +3.1% and −0.3% in the plane and −1.2% along its normal", "values": {"electron_barrier_eV": 2.24, "hole_barrier_eV": 4.01, "work_of_separation_J_per_m2": 0.66, "shortest_distance_across_A": 2.3, "interface_dipole_eV": 1.46}, "standard_errors": {}, "definitions": {"electron_barrier_eV": "The substrate's conduction edge less the Fermi level.", "hole_barrier_eV": "The Fermi level less the substrate's valence edge.", "work_of_separation_J_per_m2": "The energy to part the interface into two relaxed slabs, with the film still strained.", "shortest_distance_across_A": "The shortest distance between an atom of the substrate and one of the film.", "interface_dipole_eV": "How far joining raises the film's levels against the substrate's, from where a common vacuum level puts them."}, "search": ["the learned potential PET-MAD, with D3's dispersion, relaxed 32 placings of 2 pairs of endings, and has a work of separation of 0.72 J/m² for this one", "BaCl₂ ends, before relaxing and in one cell of its face, in Cl, Ba at 0.5 Å, Cl at 1.0 Å, Cl at 2.3 Å", "NiGe ends, before relaxing and in one cell of its face, in Ni₂Ge, Ge at 0.8 Å, Ge at 1.6 Å, Ni₂Ge at 2.4 Å"], "other_endings": ["in the same DFT with NiGe ending in Ge, Ni₂Ge at 0.8 Å, Ni₂Ge at 2.3 Å, which ranks 0.13 J/m² behind: electron barrier 2.87 eV, hole barrier 3.38 eV, dipole +1.15 eV and work of separation 0.41 J/m², with a bare work function of 5.00 eV for NiGe and Ni–Cl nearest across (its joined cell's furthest atom, of Cl, moved 0.38 Å)"], "bonding": "shortest distance across 2.30 Å (Ni–Cl, the film's atom first); contacts within 1.17 times their covalent radii and 0.7 Å of both atoms' shortest: Ni–Cl 4.5 per nm² at 2.30–2.62 Å, Ge–Ba 3.6 per nm² at 3.22–3.42 Å", "structure": {"cell_A": [[0.0, 7.823, 0.0], [-14.123, 0.0, 0.0], [0.0, 0.0, 43.2]], "symbols": "Cl Ba Cl Cl Ba Cl Cl Ba Cl Cl Ba Cl Cl Ba Cl Cl Ba Cl Cl Ba Cl Cl Ba Cl Cl Ba Cl Cl Ba Cl Cl Ba Cl Cl Ba Cl Cl Ba Cl Cl Ba Cl Cl Ba Cl Cl Ba Cl Cl Ba Cl Cl Ba Cl Cl Ba Cl Cl Ba Cl Cl Ba Cl Cl Ba Cl Cl Ba Cl Cl Ba Cl Ni Ni Ge Ge Ge Ge Ni Ni Ni Ni Ge Ge Ge Ge Ni Ni Ni Ni Ge Ge Ge Ge Ni Ni Ni Ni Ge Ge Ge Ge Ni Ni Ni Ni Ge Ge Ge Ge Ni Ni Ni Ni Ge Ge Ge Ge Ni Ni Ni Ni Ge Ge Ge Ge Ni Ni Ni Ni Ge Ge Ge Ge Ni Ni Ni Ni Ge Ge Ge Ge Ni Ni Ni Ni Ge Ge Ge Ge Ni Ni Ni Ni Ge Ge Ge Ge Ni Ni Ni Ni Ge Ge Ge Ge Ni Ni", "substrate_atoms": 72, "positions_from_the_learned_potential_A": [[-5.89, 7.71, 6.86], [-8.24, 5.92, 7.54], [-8.25, 2.83, 7.6], [-5.89, 4.97, 9.16], [-5.9, 1.92, 9.45], [-8.24, 7.59, 10.11], [-8.24, 3.67, 11.55], [-5.88, 5.86, 12.06], [-5.88, 1.12, 12.53], [-8.24, 6.7, 13.83], [-8.24, 1.96, 14.3], [-5.88, 4.14, 14.79], [-5.88, 0.23, 16.27], [-8.24, 5.88, 16.77], [-8.24, 2.79, 17.24], [-5.88, 5.04, 18.54], [-5.88, 1.95, 19.01], [-8.24, 7.58, 19.6], [-8.24, 3.7, 20.96], [-5.85, 5.83, 21.55], [-5.77, 1.01, 21.89], [-8.19, 6.58, 23.44], [-8.14, 1.87, 23.48], [-5.87, 3.92, 24.15], [-1.18, 7.71, 6.86], [-3.54, 5.92, 7.54], [-3.54, 2.83, 7.6], [-1.18, 4.97, 9.16], [-1.19, 1.92, 9.45], [-3.54, 7.59, 10.11], [-3.53, 3.67, 11.55], [-1.18, 5.86, 12.06], [-1.18, 1.12, 12.53], [-3.53, 6.7, 13.83], [-3.53, 1.96, 14.3], [-1.18, 4.14, 14.79], [-1.18, 0.23, 16.27], [-3.53, 5.88, 16.77], [-3.53, 2.79, 17.24], [-1.18, 5.04, 18.54], [-1.18, 1.95, 19.01], [-3.53, 7.53, 19.56], [-3.53, 3.72, 20.99], [-1.21, 5.84, 21.54], [-1.29, 1.02, 21.89], [-3.53, 6.67, 23.84], [-3.53, 1.99, 23.65], [-1.2, 3.92, 24.14], [-10.6, 7.71, 6.86], [-12.95, 5.92, 7.54], [-12.95, 2.83, 7.6], [-10.6, 4.97, 9.16], [-10.61, 1.92, 9.45], [-12.95, 7.59, 10.11], [-12.94, 3.67, 11.55], [-10.59, 5.86, 12.06], [-10.59, 1.12, 12.53], [-12.95, 6.7, 13.83], [-12.95, 1.96, 14.3], [-10.59, 4.14, 14.79], [-10.59, 0.23, 16.27], [-12.95, 5.88, 16.77], [-12.95, 2.79, 17.24], [-10.59, 5.04, 18.54], [-10.59, 1.95, 19.01], [-12.95, 7.57, 19.6], [-12.95, 3.7, 20.96], [-10.6, 5.86, 21.55], [-10.6, 1.08, 21.94], [-13.0, 6.59, 23.45], [-13.05, 1.87, 23.48], [-10.58, 3.69, 24.6], [-7.04, 6.75, 36.21], [-5.29, 2.84, 36.16], [-7.05, 1.26, 36.34], [-7.05, 4.43, 35.71], [-5.28, 6.54, 34.77], [-5.28, 1.85, 34.08], [-7.05, 0.26, 33.98], [-5.28, 4.21, 33.95], [-7.05, 2.46, 32.51], [-5.28, 6.42, 32.45], [-7.05, 4.79, 32.44], [-7.05, 0.1, 31.69], [-5.27, 2.25, 30.89], [-5.26, 5.38, 30.19], [-7.04, 3.76, 30.16], [-5.26, 7.72, 30.08], [-7.03, 5.97, 28.68], [-5.29, 2.12, 28.55], [-7.05, 0.5, 28.55], [-7.11, 3.65, 27.81], [-5.31, 5.8, 26.96], [-5.39, 1.04, 26.34], [-7.16, 7.31, 26.45], [-5.36, 3.45, 26.3], [-10.58, 6.75, 36.21], [-8.82, 2.84, 36.16], [-10.58, 1.26, 36.34], [-10.58, 4.43, 35.71], [-8.81, 6.54, 34.77], [-8.81, 1.85, 34.08], [-10.58, 0.26, 33.98], [-8.82, 4.21, 33.95], [-10.58, 2.46, 32.51], [-8.81, 6.42, 32.45], [-10.58, 4.79, 32.44], [-10.58, 0.1, 31.69], [-8.8, 2.26, 30.97], [-8.79, 5.37, 30.22], [-10.58, 3.77, 30.28], [-8.8, 7.71, 30.13], [-10.59, 5.98, 28.77], [-8.81, 2.12, 28.69], [-10.58, 0.51, 28.63], [-10.58, 3.66, 28.03], [-8.85, 5.74, 27.04], [-8.88, 1.1, 26.51], [-10.56, 7.31, 26.55], [-8.97, 3.45, 26.41], [-14.11, 6.75, 36.21], [-12.35, 2.84, 36.16], [-14.11, 1.26, 36.34], [-14.11, 4.43, 35.71], [-12.34, 6.54, 34.77], [-12.34, 1.85, 34.08], [-14.11, 0.26, 33.98], [-12.35, 4.21, 33.95], [-14.11, 2.46, 32.51], [-12.34, 6.42, 32.45], [-14.11, 4.79, 32.44], [-14.11, 0.1, 31.69], [-12.36, 2.26, 30.96], [-12.38, 5.37, 30.22], [-0.0, 3.76, 30.15], [-12.36, 7.72, 30.13], [-14.12, 5.97, 28.67], [-12.34, 2.11, 28.68], [-14.11, 0.5, 28.55], [-14.04, 3.65, 27.8], [-12.31, 5.75, 27.03], [-12.27, 1.08, 26.51], [-14.02, 7.31, 26.45], [-12.18, 3.45, 26.4], [-3.51, 6.75, 36.21], [-1.75, 2.84, 36.16], [-3.52, 1.26, 36.34], [-3.52, 4.43, 35.71], [-1.75, 6.54, 34.77], [-1.75, 1.85, 34.08], [-3.52, 0.26, 33.98], [-1.75, 4.21, 33.95], [-3.52, 2.46, 32.51], [-1.75, 6.42, 32.45], [-3.52, 4.79, 32.44], [-3.52, 0.1, 31.69], [-1.77, 2.25, 30.89], [-1.77, 5.38, 30.18], [-3.52, 3.75, 30.1], [-1.78, 7.72, 30.08], [-3.52, 5.98, 28.61], [-1.75, 2.12, 28.55], [-3.51, 0.5, 28.4], [-3.52, 3.65, 27.74], [-1.73, 5.79, 26.97], [-1.66, 1.05, 26.34], [-3.52, 7.3, 26.27], [-1.69, 3.45, 26.3]], "relaxed_positions_A": [[-5.89, 7.71, 6.86], [-8.24, 5.92, 7.54], [-8.25, 2.83, 7.6], [-5.89, 4.97, 9.16], [-5.9, 1.92, 9.45], [-8.24, 7.59, 10.11], [-8.24, 3.67, 11.55], [-5.88, 5.86, 12.06], [-5.88, 1.12, 12.53], [-8.24, 6.7, 13.83], [-8.24, 1.96, 14.3], [-5.88, 4.14, 14.79], [-5.88, 0.23, 16.27], [-8.24, 5.88, 16.77], [-8.24, 2.79, 17.24], [-5.88, 5.04, 18.54], [-5.88, 1.95, 19.01], [-8.25, 7.6, 19.53], [-8.23, 3.67, 20.93], [-5.83, 5.82, 21.57], [-5.78, 1.0, 21.88], [-8.21, 6.58, 23.34], [-8.14, 1.86, 23.48], [-5.85, 3.89, 24.1], [-1.18, 7.71, 6.86], [-3.54, 5.92, 7.54], [-3.54, 2.83, 7.6], [-1.18, 4.97, 9.16], [-1.19, 1.92, 9.45], [-3.54, 7.59, 10.11], [-3.53, 3.67, 11.55], [-1.18, 5.86, 12.06], [-1.18, 1.12, 12.53], [-3.53, 6.7, 13.83], [-3.53, 1.96, 14.3], [-1.18, 4.14, 14.79], [-1.18, 0.23, 16.27], [-3.53, 5.88, 16.77], [-3.53, 2.79, 17.24], [-1.18, 5.04, 18.54], [-1.18, 1.95, 19.01], [-3.53, 7.55, 19.51], [-3.53, 3.68, 20.95], [-1.23, 5.82, 21.57], [-1.28, 1.0, 21.88], [-3.53, 6.66, 23.77], [-3.53, 1.96, 23.65], [-1.21, 3.9, 24.1], [-10.6, 7.71, 6.86], [-12.95, 5.92, 7.54], [-12.95, 2.83, 7.6], [-10.6, 4.97, 9.16], [-10.61, 1.92, 9.45], [-12.95, 7.59, 10.11], [-12.94, 3.67, 11.55], [-10.59, 5.86, 12.06], [-10.59, 1.12, 12.53], [-12.95, 6.7, 13.83], [-12.95, 1.96, 14.3], [-10.59, 4.14, 14.79], [-10.59, 0.23, 16.27], [-12.95, 5.88, 16.77], [-12.95, 2.79, 17.24], [-10.59, 5.04, 18.54], [-10.59, 1.95, 19.01], [-12.94, 7.6, 19.53], [-12.95, 3.67, 20.93], [-10.59, 5.86, 21.53], [-10.59, 1.08, 21.93], [-12.97, 6.58, 23.35], [-13.04, 1.87, 23.49], [-10.58, 3.68, 24.61], [-7.05, 6.72, 36.21], [-5.29, 2.82, 36.16], [-7.05, 1.23, 36.35], [-7.05, 4.41, 35.71], [-5.28, 6.51, 34.78], [-5.28, 1.82, 34.08], [-7.05, 0.24, 33.98], [-5.29, 4.18, 33.96], [-7.05, 2.43, 32.52], [-5.28, 6.39, 32.45], [-7.05, 4.77, 32.44], [-7.05, 0.08, 31.69], [-5.27, 2.23, 30.91], [-5.27, 5.35, 30.2], [-7.04, 3.72, 30.13], [-5.27, 7.69, 30.09], [-7.07, 6.0, 28.69], [-5.3, 2.15, 28.57], [-7.06, 0.53, 28.57], [-7.13, 3.68, 27.78], [-5.32, 5.77, 26.99], [-5.35, 1.05, 26.38], [-7.11, 7.32, 26.48], [-5.37, 3.42, 26.3], [-10.58, 6.72, 36.21], [-8.82, 2.82, 36.16], [-10.58, 1.23, 36.35], [-10.58, 4.41, 35.71], [-8.81, 6.51, 34.78], [-8.81, 1.82, 34.08], [-10.58, 0.24, 33.98], [-8.82, 4.18, 33.96], [-10.58, 2.43, 32.52], [-8.82, 6.39, 32.45], [-10.58, 4.77, 32.44], [-10.58, 0.08, 31.69], [-8.8, 2.21, 30.98], [-8.8, 5.34, 30.25], [-10.58, 3.71, 30.28], [-8.81, 7.69, 30.14], [-10.58, 6.03, 28.78], [-8.83, 2.15, 28.69], [-10.58, 0.54, 28.62], [-10.58, 3.74, 28.04], [-8.85, 5.75, 27.01], [-8.86, 1.08, 26.52], [-10.58, 7.32, 26.52], [-9.01, 3.42, 26.42], [-14.11, 6.72, 36.21], [-12.35, 2.82, 36.16], [-14.11, 1.23, 36.35], [-14.11, 4.41, 35.71], [-12.34, 6.51, 34.78], [-12.34, 1.82, 34.08], [-14.11, 0.24, 33.98], [-12.35, 4.18, 33.96], [-14.11, 2.43, 32.52], [-12.35, 6.39, 32.45], [-14.11, 4.77, 32.44], [-14.11, 0.08, 31.69], [-12.36, 2.21, 30.98], [-12.36, 5.34, 30.25], [0.01, 3.72, 30.13], [-12.35, 7.69, 30.14], [-14.1, 6.0, 28.69], [-12.34, 2.15, 28.69], [-14.1, 0.53, 28.57], [-14.03, 3.68, 27.78], [-12.31, 5.75, 27.01], [-12.3, 1.08, 26.52], [-14.05, 7.32, 26.48], [-12.16, 3.42, 26.42], [-3.51, 6.72, 36.21], [-1.76, 2.82, 36.16], [-3.52, 1.23, 36.35], [-3.52, 4.41, 35.71], [-1.75, 6.51, 34.78], [-1.75, 1.82, 34.08], [-3.52, 0.24, 33.98], [-1.76, 4.18, 33.96], [-3.52, 2.43, 32.52], [-1.75, 6.39, 32.45], [-3.52, 4.77, 32.44], [-3.52, 0.08, 31.69], [-1.77, 2.23, 30.9], [-1.76, 5.35, 30.2], [-3.52, 3.72, 30.07], [-1.77, 7.69, 30.09], [-3.52, 6.0, 28.62], [-1.74, 2.15, 28.57], [-3.52, 0.52, 28.45], [-3.52, 3.66, 27.7], [-1.72, 5.77, 26.99], [-1.69, 1.05, 26.38], [-3.52, 7.29, 26.31], [-1.67, 3.42, 26.3]], "largest_force_eV_per_A": 0.054}, "run_times": ["structure search with the learned potential PET-MAD and D3 (168 atoms): 282 s on 16 vCPUs (AMD EPYC).", "r²SCAN+rVV10 potentials and edges of a bulk crystal in our DFT code (12 atoms): 4 s on 16 vCPUs (AMD EPYC).", "HSE06 band edges of a bulk crystal in our DFT code (12 atoms): 7 s on 16 vCPUs (AMD EPYC).", "r²SCAN+rVV10 relaxation of a slab in our DFT code, 5 runs (72 to 168 atoms): 54 to 604 s each on 16 vCPUs (AMD EPYC, Intel Xeon).", "r²SCAN+rVV10 single point of a slab in our DFT code, 5 runs (72 to 168 atoms): 66 to 520 s each on 16 vCPUs (AMD EPYC, Intel Xeon)."]}